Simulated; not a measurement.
{"material": "I-4 ZnIn₂Te₄(100) on Ibam SiSe₂(010)", "family": "junctions of semiconductors and insulators", "design": {"substrate": "SiSe2", "film": "ZnIn2Te4", "fit": 1}, "method": "One abrupt interface between two stoichiometric slabs in vacuum, at 0 K, with the film strained to the substrate. Indices are on the axes of each space group's standard setting. Each crystal was relaxed beforehand in r²SCAN+rVV10 in VASP. The learned potential PET-MAD ranked its faces and endings, and with D3 chose the arrangement, and but for magnetic metals and some other magnets set the film's thinning and inner displacements and each slab's far face, which DFT holds as they are. r²SCAN+rVV10 in our DFT code (PAW, 480 eV, dipole correction) relaxed up to 6 Å on each side of the interface, and the same atoms of each slab alone, for up to three pairs of endings. The values are those of the pair with the highest work of separation less the cost of its two cuts, which is the potential's less what the bare slabs gain in DFT. Band edges are those of the unstrained bulk crystals in HSE06, plus any spin–orbit shift from r²SCAN in VASP, lined up by the atoms' potentials in each slab's middle, and followed to the interface along any field there.", "check_against_measurements": {"summary": "The valence offsets were compared with published measurements on 103 pairs, whatever face was measured, and the conduction offsets on 40, many of them derived from measured gaps. They were 0.91 and 0.93 eV off (root mean square). Half of the valence offsets were within 0.38 eV, but 19 missed by over 1 eV, and the worst by 3.9 eV. Sorted afterwards, those with a face that is said to be made neutral by a partly filled plane, or with a warning of a field, did no better than predicting no change, and those with a gap of over 6 eV were about 1.2 eV off. The work and the dipole are unchecked. About a fifth of the library was added after this comparison: most of its magnets, ordered alloys and semimetals, every crystal of over 24 atoms, and those with Pr, Nd or a noble gas.", "properties": {"valence offset": {"bar": "missed, with a mean error in a change of 0.92 eV, against a bar of 0.35 and 1.76 for predicting no change", "least_change_taken_as_resolved": "0.95 eV"}, "conduction offset": {"bar": "missed, with a mean error in a change of 0.70 eV, against a bar of 0.35 and 1.42 for predicting no change", "least_change_taken_as_resolved": "0.95 eV"}}}, "known_limit": "Our DFT code often warns that a k-mesh, which is shifted off Γ, lacks the crystal's symmetry. For 107 bulk crystals with that warning, the HSE06 gaps were within 0.1 eV of VASP's. Its effect on the slabs is untested.", "warnings": ["Nothing tests how far the two crystals would react in time, or whether this interface could be grown. Other faces, endings or oxygen contents can give very different values."], "caution": "Some of these results are doubtful; see the notes after them.", "substrate": {"formula": "SiSe2", "space_group": "Ibam", "lattice_lengths_A": [6.008, 9.642, 5.851], "face": "(010)", "cells_in_the_ending": 1, "outer_planes_before_relaxing": "Se₂, Si₂ at 1.2 Å, Se₂ at 2.4 Å", "on_the_relaxed_bare_face": "each element's outermost atom lies at a depth of 0.0 Å for Se and 1.2 Å for Si", "hse06_gap_eV": 2.66, "r2scan_rvv10_gap_without_spin_orbit_coupling_eV": 2.04, "spin_orbit_coupling_included": true, "bare_ionisation_energy_eV": 6.21, "bare_electron_affinity_eV": 3.55}, "film": {"formula": "ZnIn2Te4", "space_group": "I-4", "lattice_lengths_A": [6.153, 6.153, 12.383], "face": "(100)", "cells_in_the_ending": 1, "outer_planes_before_relaxing": "Te₂, ZnIn₂ at 1.8 Å (the cut goes through a plane of Te₃, and leaves it partly filled, with Te₂)", "on_the_relaxed_bare_face": "each element's outermost atom lies at a depth of 0.0 Å for Te, 1.6 Å for In and 2.2 Å for Zn", "note": "The lattice lengths are the unstrained crystal's, and the bare levels the strained film's.", "hse06_gap_eV": 1.45, "r2scan_rvv10_gap_without_spin_orbit_coupling_eV": 1.36, "spin_orbit_coupling_included": true, "bare_ionisation_energy_eV": 5.73, "bare_electron_affinity_eV": 4.28}, "fit": "1 cell of ZnIn₂Te₄(100) on 2 of SiSe₂(010), with [010] along [001], in 70.3 Å² and 104 atoms; the film is strained by −3.0% and −4.9% in the plane and +4.1% along its normal", "values": {"valence_offset_eV": 0.35, "conduction_offset_eV": -0.86, "work_of_separation_J_per_m2": 0.15, "shortest_distance_across_A": 3.69, "interface_dipole_eV": -0.13, "alignment": "straddling (type I), with the lower conduction edge in ZnIn₂Te₄ and the higher valence edge in ZnIn₂Te₄"}, "standard_errors": {}, "definitions": {"valence_offset_eV": "The film's valence edge less the substrate's.", "conduction_offset_eV": "The film's conduction edge less the substrate's.", "work_of_separation_J_per_m2": "The energy to part the interface into two relaxed slabs, with the film still strained.", "shortest_distance_across_A": "The shortest distance between an atom of the substrate and one of the film.", "interface_dipole_eV": "How far joining raises the film's levels against the substrate's, from where a common vacuum level puts them."}, "search": ["the learned potential PET-MAD, with D3's dispersion, relaxed 32 placings, and has a work of separation of 0.17 J/m² for this one", "SiSe₂ ends, before relaxing and in one cell of its face, in Se₂, Si₂ at 1.2 Å, Se₂ at 2.4 Å", "ZnIn₂Te₄ ends, before relaxing and in one cell of its face, in Te₂, ZnIn₂ at 1.8 Å (the cut goes through a plane of Te₃, and leaves it partly filled, with Te₂)"], "other_endings": [], "bonding": "shortest distance across 3.69 Å (Te–Se, the film's atom first); contacts within 1.17 times their covalent radii and 0.7 Å of both atoms' shortest: none", "structure": {"cell_A": [[5.851, 0.0, 0.0], [0.0, 12.015, 0.0], [0.0, 0.0, 60.48]], "symbols": "Se Se Si Si Se Se Se Se Si Si Se Se Se Se Si Si Se Se Se Se Si Si Se Se Se Se Si Si Se Se Se Se Si Si Se Se Se Se Si Si Se Se Se Se Si Si Se Se Te Te Zn In In Te Te Te Te Zn In In Te Te Te Te Zn In In Te Te Te Te Zn In In Te Te Te Te Zn In In Te Te Te Te Zn In In Te Te Te Te Zn In In Te Te Te Te Zn In In Te Te", "substrate_atoms": 48, "positions_from_the_learned_potential_A": [[5.85, 4.27, 7.45], [2.92, 1.77, 7.44], [4.39, 3.01, 8.67], [1.46, 3.01, 8.66], [5.85, 1.74, 9.87], [2.92, 4.28, 9.88], [2.93, 1.28, 12.33], [0.0, 4.73, 12.33], [1.46, 0.0, 13.53], [4.39, 0.0, 13.53], [2.93, 4.73, 14.72], [0.0, 1.28, 14.72], [0.0, 4.29, 17.15], [2.93, 1.72, 17.15], [4.39, 3.0, 18.35], [1.46, 3.0, 18.35], [0.0, 1.72, 19.54], [2.93, 4.29, 19.54], [2.93, 1.19, 21.8], [0.02, 4.81, 21.8], [1.46, 0.16, 23.21], [4.4, 0.15, 23.2], [2.95, 4.39, 24.18], [5.85, 1.62, 24.17], [5.85, 10.27, 7.45], [2.92, 7.78, 7.44], [4.39, 9.02, 8.67], [1.46, 9.02, 8.66], [5.85, 7.75, 9.87], [2.92, 10.29, 9.88], [2.93, 7.29, 12.33], [0.0, 10.73, 12.33], [1.46, 6.01, 13.53], [4.39, 6.01, 13.53], [2.93, 10.73, 14.72], [0.0, 7.29, 14.72], [0.0, 10.29, 17.15], [2.93, 7.73, 17.15], [4.39, 9.01, 18.35], [1.46, 9.01, 18.35], [0.0, 7.73, 19.54], [2.93, 10.29, 19.54], [2.94, 7.31, 22.25], [0.01, 10.71, 22.24], [1.48, 5.84, 23.21], [4.4, 5.85, 23.2], [2.93, 11.19, 24.65], [0.02, 6.85, 24.64], [3.06, 1.34, 53.04], [0.13, 4.79, 52.99], [1.14, 5.61, 50.85], [1.9, 0.46, 50.8], [4.47, 3.14, 51.46], [5.78, 7.64, 49.76], [3.25, 10.37, 49.65], [2.81, 4.29, 49.42], [0.01, 1.75, 49.32], [4.44, 0.01, 47.94], [4.42, 5.99, 47.93], [1.51, 9.01, 47.92], [2.86, 1.61, 46.56], [0.31, 4.42, 46.42], [5.64, 10.43, 46.25], [3.1, 7.62, 46.1], [1.51, 6.03, 44.74], [1.51, 12.01, 44.73], [4.44, 3.01, 44.73], [5.78, 7.62, 43.35], [3.24, 10.43, 43.22], [2.71, 4.42, 43.05], [0.18, 1.61, 42.9], [4.44, 0.03, 41.53], [4.44, 6.0, 41.53], [1.52, 9.02, 41.53], [2.86, 1.61, 40.15], [0.31, 4.42, 40.01], [5.64, 10.43, 39.84], [3.1, 7.62, 39.7], [1.51, 6.03, 38.33], [1.51, 12.01, 38.33], [4.44, 3.01, 38.32], [5.78, 7.62, 36.95], [3.24, 10.43, 36.81], [2.71, 4.42, 36.64], [0.18, 1.61, 36.49], [4.44, 0.03, 35.13], [4.44, 6.0, 35.12], [1.52, 9.02, 35.12], [2.86, 1.61, 33.74], [0.31, 4.42, 33.61], [5.64, 10.43, 33.44], [3.1, 7.62, 33.29], [1.51, 6.01, 31.92], [1.52, 12.0, 31.93], [4.45, 3.0, 31.93], [0.1, 7.75, 30.53], [3.14, 10.3, 30.44], [2.71, 4.36, 30.2], [0.18, 1.62, 30.08], [4.79, 11.63, 29.01], [4.06, 6.47, 29.06], [1.49, 9.14, 28.41], [5.79, 10.77, 26.89], [2.95, 7.4, 26.82]], "relaxed_positions_A": [[5.85, 4.27, 7.45], [2.92, 1.77, 7.44], [4.39, 3.01, 8.67], [1.46, 3.01, 8.66], [5.85, 1.74, 9.87], [2.92, 4.28, 9.88], [2.93, 1.28, 12.33], [0.0, 4.73, 12.33], [1.46, 0.0, 13.53], [4.39, 0.0, 13.53], [2.93, 4.73, 14.72], [0.0, 1.28, 14.72], [0.0, 4.29, 17.15], [2.93, 1.72, 17.15], [4.39, 3.0, 18.35], [1.46, 3.0, 18.35], [0.0, 1.72, 19.54], [2.93, 4.29, 19.54], [2.92, 1.21, 21.8], [0.01, 4.79, 21.8], [1.46, 0.16, 23.2], [4.39, 0.15, 23.19], [2.94, 4.4, 24.18], [5.84, 1.61, 24.17], [5.85, 10.27, 7.45], [2.92, 7.78, 7.44], [4.39, 9.02, 8.67], [1.46, 9.02, 8.66], [5.85, 7.75, 9.87], [2.92, 10.29, 9.88], [2.93, 7.29, 12.33], [0.0, 10.73, 12.33], [1.46, 6.01, 13.53], [4.39, 6.01, 13.53], [2.93, 10.73, 14.72], [0.0, 7.29, 14.72], [0.0, 10.29, 17.15], [2.93, 7.73, 17.15], [4.39, 9.01, 18.35], [1.46, 9.01, 18.35], [0.0, 7.73, 19.54], [2.93, 10.29, 19.54], [2.93, 7.3, 22.21], [0.01, 10.72, 22.22], [1.48, 5.84, 23.2], [4.4, 5.85, 23.19], [2.93, 11.17, 24.64], [0.01, 6.86, 24.63], [3.06, 1.34, 53.06], [0.13, 4.79, 53.0], [1.14, 5.61, 50.87], [1.9, 0.46, 50.81], [4.47, 3.14, 51.47], [5.78, 7.64, 49.77], [3.25, 10.37, 49.66], [2.81, 4.29, 49.44], [0.01, 1.75, 49.33], [4.44, 0.01, 47.96], [4.42, 6.0, 47.95], [1.51, 9.01, 47.93], [2.86, 1.61, 46.57], [0.31, 4.42, 46.43], [5.64, 10.43, 46.26], [3.1, 7.62, 46.12], [1.51, 6.04, 44.75], [1.51, 12.01, 44.75], [4.44, 3.01, 44.74], [5.78, 7.62, 43.37], [3.24, 10.43, 43.23], [2.71, 4.42, 43.06], [0.18, 1.61, 42.91], [4.44, 0.03, 41.55], [4.44, 6.0, 41.54], [1.52, 9.02, 41.54], [2.86, 1.61, 40.16], [0.31, 4.42, 40.03], [5.64, 10.43, 39.86], [3.1, 7.62, 39.71], [1.51, 6.04, 38.34], [1.51, 12.01, 38.34], [4.44, 3.01, 38.34], [5.78, 7.62, 36.96], [3.24, 10.43, 36.82], [2.71, 4.42, 36.65], [0.18, 1.61, 36.51], [4.44, 0.03, 35.14], [4.44, 6.0, 35.14], [1.52, 9.02, 35.13], [2.86, 1.61, 33.76], [0.31, 4.42, 33.62], [5.64, 10.43, 33.45], [3.1, 7.62, 33.3], [1.52, 6.01, 31.93], [1.52, 12.01, 31.93], [4.45, 3.01, 31.94], [0.11, 7.75, 30.55], [3.14, 10.29, 30.46], [2.72, 4.37, 30.2], [0.18, 1.63, 30.08], [4.77, 11.63, 29.02], [4.1, 6.47, 29.05], [1.5, 9.15, 28.41], [5.8, 10.78, 26.91], [2.92, 7.39, 26.83]], "largest_force_eV_per_A": 0.016}, "notes_on_the_results": {"warnings": ["ZnIn₂Te₄'s bare levels, and so the dipole, are those of its partly filled plane, and may be far from a real surface's. So may the line-up, where the crystals hardly bond."]}, "run_times": ["structure search with the learned potential PET-MAD and D3 (104 atoms): 217 s on 16 vCPUs (AMD EPYC).", "r²SCAN+rVV10 potentials and edges of a bulk crystal in our DFT code, 2 runs (6 to 7 atoms): 6 to 10 s each on 16 vCPUs (AMD EPYC).", "HSE06 band edges of a bulk crystal in our DFT code, 2 runs (6 to 7 atoms): 11 to 14 s each on 16 vCPUs (AMD EPYC).", "r²SCAN+rVV10 relaxation of a slab in our DFT code, 3 runs (48 to 104 atoms): 51 to 287 s each on 16 vCPUs (AMD EPYC, Intel Xeon).", "r²SCAN+rVV10 single point of a slab in our DFT code, 3 runs (48 to 104 atoms): 36 to 216 s each on 16 vCPUs (AMD EPYC, Intel Xeon)."]}